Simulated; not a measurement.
{"subject": "Segregation of In to the Σ5 (310)[001] symmetric tilt boundary of Mo (bcc)", "series": ["Guests at the Σ5 (310)[001] symmetric tilt boundary of Mo (bcc), in which the guest changes", "In at the grain boundaries of Mo (bcc), in which the boundary changes", "In at the Σ5 (310)[001] symmetric tilt boundary of bcc metals, in which the host changes"], "method": "Plane-wave PAW r²SCAN, at a cutoff of 450 eV, with no spin–orbit coupling, zero-point energy or entropy. The periodic cell has 130 sites and one guest for every 0.78 nm² of the boundary, 9.3 Å from its images. Its size is fixed, and its second boundary, whose atoms are held, is 13.2 Å away. The learned potential PET-MAD proposed forms at the boundary from 19 starts. r²SCAN relaxed 4 of those forms, mostly the likeliest to be lowest. The perfect crystal, in a cell of 128 sites, was searched likewise. The starts had the guest both on sites and in holes, and an atom that it replaces goes to the perfect crystal. A guest beside a vacancy wasn't tried, and a large one may lie lower there. Relaxations ran to 0.015 eV/Å, looser than the program's default, on 5 k-points with a Gaussian smearing of 0.25 eV. Each energy is a single point on 26 k-points, at a smearing of 0.15 eV, with a search for lower electronic states, extrapolated to no smearing. In those the program solves a few k-points and interpolates to the rest, which isn't its default, and the search's trials take a coarser mesh. The other cells' meshes are about as dense. The other methods are such single points on r²SCAN's lowest structures, scaled to their own volume of Mo: PBEsol (300 eV, lengths × 0.9932) and RPBE (300 eV, lengths × 1.008). Neighbours are an element's atoms up to 1.25 times as far as its nearest. A segregation energy is a form's energy less that of the guest's lowest form in the perfect crystal, so a negative one means that the boundary binds it. Whether the guest would dissolve or precipitate isn't tested.", "known_errors": "In our tests on 14 cases in metals, twice the area moved the lowest segregation energy by 0.04 eV on average (6% of the mean size, and at most 0.20 eV), and the change in the work of separation by 0.05 eV on average (5% of the mean size, and at most 0.39 eV). Harder searches on other potentials found a form over 0.05 eV lower, in the bulk or at the boundary, in none of 40 random cases, and on the faces in 1 of 40.", "lab_check": "This sort missed its lab check, of segregation energies in metals. Differences between guests' enthalpies in one metal were off by 0.43 eV, or 139% of their measured size. The median of three of our higher-energy boundaries stood for a polycrystal. Ours is the lowest site's energy at 0 K, while a measurement is made hot, and averages over many sites.", "clean_boundary": {"method": "r²SCAN", "crystal": "bcc", "sigma": 5, "disorientation_deg": 36.87, "energy_J_m2": 1.835, "excess_volume_A": 0.24, "work_of_separation_J_m2": 4.91, "roomiest_hole_radius_A": 2.19, "roomiest_hole_radius_in_the_bulk_A": 1.76, "repeat_in_coincidence_cells": 1, "found_by": "A search of 1,734 trials on interatomic potentials, ranked by the learned PET-MAD, varied the grains' slide, the boundary's number of atoms and its repeat, at the crystal's composition. r²SCAN relaxed the lowest candidates, and this is the lowest of those that ended soundly, or the simplest that ties with it."}, "in_the_perfect_crystal": [{"form": "in place of Mo", "r²SCAN": {"site_without_the_guest": {"neighbours": "14 Mo at a mean 2.91 Å", "Voronoi_volume_A3": 15.6}, "guest_to_neighbours_A": {"Mo": [2.8, 2.8, 2.81, 2.81, 2.81, 2.81, 2.81, 2.81, 3.13, 3.13, 3.13, 3.13, 3.13, 3.13]}, "guest_Voronoi_volume_A3": 16.5, "largest_move_of_the_host_A": 0.08, "guest_Bader_charge_e": -0.07}}], "at_the_boundary": [{"form": "in place of Mo, on the plane (the roomiest site)", "such_places_per_nm2": 6.37, "r²SCAN": {"site_without_the_guest": {"neighbours": "12 Mo at a mean 2.95 Å", "Voronoi_volume_A3": 17.3}, "guest_to_neighbours_A": {"Mo": [2.72, 2.72, 2.82, 2.82, 3.0, 3.0, 3.1, 3.1, 3.16, 3.16, 3.17, 3.17, 3.35, 3.35]}, "guest_Voronoi_volume_A3": 18.5, "largest_move_of_the_host_A": 0.13, "guest_Bader_charge_e": -0.07, "segregation_energy_eV": -0.61}}, {"form": "in place of Mo, 1.2 Å from the plane", "such_places_per_nm2": 12.74, "r²SCAN": {"site_without_the_guest": {"neighbours": "11 Mo at a mean 2.87 Å", "Voronoi_volume_A3": 16.4}, "guest_to_neighbours_A": {"Mo": [2.64, 2.75, 2.76, 2.81, 2.83, 2.84, 3.1, 3.11, 3.13, 3.14, 3.16, 3.17]}, "guest_Voronoi_volume_A3": 17.8, "largest_move_of_the_host_A": 0.18, "guest_Bader_charge_e": -0.12, "segregation_energy_eV": -0.41}}, {"form": "in place of Mo, 2.1 Å from the plane", "such_places_per_nm2": 12.74, "r²SCAN": {"site_without_the_guest": {"neighbours": "13 Mo at a mean 2.90 Å", "Voronoi_volume_A3": 16.0}, "guest_to_neighbours_A": {"Mo": [2.75, 2.75, 2.79, 2.82, 2.84, 2.86, 2.87, 3.03, 3.07, 3.09, 3.14, 3.18, 3.18]}, "guest_Voronoi_volume_A3": 17.3, "largest_move_of_the_host_A": 0.15, "guest_Bader_charge_e": -0.15, "segregation_energy_eV": -0.3}}, {"form": "in place of Mo, 3.1 Å from the plane (the tightest site)", "such_places_per_nm2": 12.74, "r²SCAN": {"site_without_the_guest": {"neighbours": "13 Mo at a mean 2.88 Å", "Voronoi_volume_A3": 15.6}, "guest_to_neighbours_A": {"Mo": [2.76, 2.78, 2.8, 2.81, 2.81, 2.82, 2.82, 2.83, 3.09, 3.12, 3.14, 3.15, 3.15, 3.31]}, "guest_Voronoi_volume_A3": 16.6, "largest_move_of_the_host_A": 0.12, "guest_Bader_charge_e": -0.08, "segregation_energy_eV": 0.07}}], "lowest_form": {"segregation_energy_eV": {"r²SCAN": -0.61, "PBEsol": -0.6, "RPBE": -0.62}, "agreement": "The methods agree on the sign. In r²SCAN, PBEsol and RPBE the boundary binds the guest. They span 0.02 eV, or 3% of the largest."}, "cohesion": {"method": "The cell is parted at the weakest cut that was found for the clean boundary (others may be as weak) by 13 Å of vacuum, with a dipole correction, and relaxed. The change in the work of separation is the guest's energy on the faces less that in its lowest form at the boundary (Rice and Wang's measure), so a positive one strengthens it and a negative one embrittles it. This is ideal brittle parting, with no plasticity, and it matters only as far as the guest gathers there. r²SCAN relaxed 2 of the potential's forms on the faces.", "lab_check": "This sort passed its lab check, of the sign of a guest's effect on cohesion in metals. Most of those measurements are loose, and the size of the change is unchecked.", "with_the_guest_in_its_lowest_form_on_or_just_under_either_face": {"form": "in place of Mo, 0.5 Å beyond the outermost plane of a face", "r²SCAN": {"site_without_the_guest": {"neighbours": "7 Mo at a mean 2.79 Å"}, "guest_off_that_site_A": 0.49, "guest_to_neighbours_A": {"Mo": [2.9, 2.9, 2.93, 2.93, 3.14, 3.14, 3.17, 3.36]}, "largest_move_of_the_host_A": 0.1, "guest_Bader_charge_e": -0.13, "change_in_work_function_eV": 0.09, "segregation_energy_eV": -2.78}, "change_in_work_of_separation_eV_per_guest": {"r²SCAN": -2.17, "PBEsol": -2.17, "RPBE": -2.11}, "at_this_coverage": {"r²SCAN": {"J_m2": -0.44, "percent_of_the_clean_work": -9.0}}, "agreement": "The methods agree on the sign. In r²SCAN, PBEsol and RPBE it lowers the work of separation of the boundary. They span 0.06 eV, or 3% of the largest."}, "with_the_guest_left_where_that_cut_finds_it": "the same form"}, "structure": {"about": "The lowest form at the boundary, relaxed in r²SCAN, in Å, from the guest outwards. The boundary is normal to z.", "cell": [[7.877, 4.982, 0.0], [-7.877, 4.982, 0.0], [0.0, 0.0, 26.391]], "atoms": "In 0.00 0.00 0.00; Mo 1.30 0.85 -2.23; Mo -1.30 0.85 2.23; Mo -1.23 -2.21 1.25; Mo 1.22 -2.21 -1.25; Mo -1.91 0.82 -2.17; Mo 1.90 0.83 2.17; Mo -0.41 2.82 -1.21; Mo 0.41 2.82 1.21; Mo -3.15 -0.15 0.00; Mo 3.16 -0.15 0.00; Mo 1.98 -2.17 1.20; Mo -1.98 -2.17 -1.20; Mo -0.33 -1.15 -3.12; Mo 0.33 -1.15 3.13; Mo 2.73 2.81 -1.21; Mo -2.74 2.80 1.21; Mo 2.84 -1.15 -3.12; Mo -2.84 -1.15 3.13; Mo -0.31 1.83 -4.15; Mo 0.31 1.83 4.15; Mo 0.30 -4.16 2.11; Mo -0.30 -4.16 -2.11; Mo 3.48 -1.16 3.13; Mo -3.48 -1.16 -3.13; Mo 4.44 0.83 -2.10; Mo -4.44 0.83 2.10; Mo 4.33 -2.16 -1.20; Mo -4.33 -2.16 1.20; Mo 1.25 3.84 -3.12; Mo -1.25 3.85 3.12; Mo 1.26 -0.16 -5.13; Mo -1.26 -0.16 5.14; Mo 2.85 1.83 -4.15; Mo 1.26 -3.16 -4.14; Mo -2.85 1.83 4.15; Mo -1.27 -3.15 4.14; Mo -1.89 -0.16 -5.12; Mo 1.89 -0.16 5.13; Mo 5.03 0.81 2.12; Mo -5.03 0.81 -2.12; Mo 1.89 -3.15 4.13; Mo -1.89 -3.16 -4.13; Mo 3.46 1.83 4.13; Mo -3.47 1.83 -4.13; Mo -6.29 -0.13 0.00; Mo 6.29 -0.14 -0.01; Mo -0.32 -2.15 -6.10; Mo 0.32 -2.15 6.10; Mo 4.41 -0.16 -5.11; Mo -4.41 -0.16 5.11; Mo 5.98 -1.14 -3.12; Mo 1.25 2.83 -6.11; Mo -5.99 -1.14 3.12; Mo -1.26 2.84 6.11; Mo -1.90 2.83 -6.10; Mo 1.89 2.83 6.10; Mo 2.83 -2.15 -6.11; Mo -2.83 -2.15 6.11; Mo -0.32 0.83 -7.12; Mo 0.32 0.83 7.12; Mo -5.04 -0.16 -5.11; Mo 5.04 -0.16 5.11; Mo 3.47 -2.15 6.11; Mo -3.47 -2.15 -6.11; Mo 2.83 0.83 -7.11; Mo -2.83 0.83 7.12; Mo 3.47 0.84 7.11; Mo -3.47 0.84 -7.11; Mo 1.25 -1.16 -8.11; Mo -1.26 -1.16 8.11; Mo 1.25 -4.15 -7.11; Mo -1.26 -4.15 7.11; Mo -1.90 -1.16 -8.10; Mo 1.90 -1.16 8.11; Mo -0.32 3.82 -8.10; Mo 0.32 3.82 8.11; Mo 7.56 -0.16 -5.11; Mo -7.56 -0.15 5.11; Mo 4.40 -1.16 -8.10; Mo -4.41 -1.16 8.10; Mo 5.98 0.83 -7.11; Mo -5.98 0.83 7.11; Mo 1.25 1.84 -9.09; Mo -1.25 1.84 9.09; Mo -1.90 1.84 -9.09; Mo 1.90 1.84 9.09; Mo -5.05 -1.16 -8.10; Mo 5.05 -1.16 8.11; Mo -0.33 -3.14 -9.09; Mo 0.32 -3.14 9.09; Mo 2.82 -3.14 -9.09; Mo -2.83 -3.14 9.09; Mo -0.34 -0.17 -10.09; Mo 0.33 -0.17 10.09; Mo 4.40 1.84 -9.09; Mo -4.41 1.84 9.09; Mo 2.82 -0.17 -10.09; Mo -2.82 -0.17 10.09; Mo 3.48 -0.17 10.09; Mo -3.49 -0.17 -10.09; Mo 1.26 -2.14 -11.09; Mo -1.26 -2.14 11.09; Mo -1.89 -2.14 -11.09; Mo -0.32 2.84 -11.09; Mo 1.89 -2.14 11.09; Mo 0.31 2.84 11.09; Mo 5.97 -0.17 -10.09; Mo -5.97 -0.17 10.09; Mo 2.83 2.84 -11.09; Mo -2.84 2.84 11.09; Mo 6.63 -0.17 10.09; Mo -6.64 -0.17 -10.09; Mo 1.15 0.84 -12.00; Mo -1.16 0.84 12.00; Mo 4.41 -2.14 -11.09; Mo -4.41 -2.14 11.09; Mo -2.00 0.84 -12.00; Mo 1.99 0.84 12.00; Mo -0.43 -4.14 -12.00; Mo 0.42 -4.14 12.00; Mo 4.30 0.84 -12.00; Mo -4.31 0.84 12.00; Mo 5.15 0.84 12.00; Mo -5.15 0.84 -12.00; Mo 0.00 -1.19 -13.19; Mo 3.15 -1.20 -13.19; Mo -3.15 -1.19 -13.19; Mo 1.57 3.79 -13.19; Mo -1.58 3.79 -13.19"}, "run_times": ["relaxations with the learned potential PET-MAD, which propose the guest's sites, 3 runs (128 to 130 atoms): 83 to 129 s each on 16 vCPUs (AMD EPYC).", "r²SCAN relaxation, 11 runs (128 to 130 atoms): 177 to 673 s each on 8 vCPUs (AMD EPYC, Intel Xeon).", "r²SCAN single point, with a search for lower electronic states, in the DFT code, 2 runs (128 to 130 atoms): 340 to 596 s each on 16 vCPUs (AMD EPYC).", "r²SCAN single point, with a search for lower electronic states, in the DFT code, 2 runs (128 to 130 atoms): 39 to 69 s each on one H200.", "PBEsol stresses of the perfect crystal, for its lattice, in the DFT code (1 atoms): 5 s on 16 vCPUs (AMD EPYC).", "PBEsol single point, with a search for lower electronic states, in the DFT code, 4 runs (128 to 130 atoms): 144 to 409 s each on 16 vCPUs (AMD EPYC).", "RPBE stresses of the perfect crystal, for its lattice, in the DFT code (1 atoms): 4 s on 16 vCPUs (AMD EPYC).", "RPBE single point, with a search for lower electronic states, in the DFT code, 4 runs (128 to 130 atoms): 100 to 315 s each on 16 vCPUs (AMD EPYC, Intel Xeon).", "r²SCAN single point, with a search for lower electronic states, in the DFT code, 5 runs (130 atoms): 41 to 69 s each on one H100.", "r²SCAN relaxation, 3 runs (130 to 131 atoms): 18 to 23 s each on one H100.", "PBEsol single point, with a search for lower electronic states, in the DFT code (130 atoms): 26 s on one H100.", "PBEsol single point, with a search for lower electronic states, in the DFT code (130 atoms): 28 s on one H200.", "RPBE single point, with a search for lower electronic states, in the DFT code (130 atoms): 27 s on one H100.", "RPBE single point, with a search for lower electronic states, in the DFT code (130 atoms): 28 s on one H200."]}